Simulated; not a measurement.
{"formula": "BaVTe3", "space_group": "Cmc2_1", "property": "orbital make-up of the electronic states", "method": {"name": "r²SCAN+rVV10, with Löwdin's projections of the states", "program": "our DFT code", "known_error": "In our tests on 61 crystals, our DFT code and VASP agreed within 0.05 eV on a centre and 1 point on a share nine times in ten, but another choice of orbitals often changes a share by 10 to 60% of itself, and typically moves a centre by 0.1 eV, or by 0.3 for an early metal's d and 0.7 for a metal's p."}, "notes": ["Our DFT code projects the states on free atoms' orbitals, made orthogonal by Löwdin's method, and our own script averages over energy, so counts and shares are approximate.", "A shell's centre is the mean energy of the middle 80% of its filled states, over all its element's atoms, and its marks are the means around their 10% and 90% points. Its count includes its share of the bonds, so a formally empty shell has one too.", "Energies are from the Fermi level, and states are counted down to −17 eV. A shell may have gaps between its marks, so its centre is a mean and needn't be a level. Weight in a distant band can pull a mark far out, and the centre too.", "Densities of states are of both spins, and are converged to about 5%, except beside narrow peaks and in dips. Those at the Fermi level are averaged over about 0.1 eV, so beside a steep edge they take in its tail.", "The rest of the states lies in shells that aren't named, such as most elements' outer s, or in no orbital, as between the atoms. Most metals' empty p shells aren't projected on, so their neighbours' counts and shares take in part of that weight.", "The empty d shell of Ba is projected on for the shares, and not for the counts.", "The d shell of Ba is wide enough to take in part of the neighbours' states, so its weight at the Fermi level can be too high.", "These states are calculated without spin–orbit coupling, which would split Ba 5p and Te 5p.", "The remaining notes are on the crystal's structure and ground state.", "r²SCAN+rVV10 can give a metal moments that are too large, or that the real one lacks, and can choose the wrong order."], "structure": {"cell": {"a": 7.673, "b": 12.842, "c": 6.266}, "sites": [["Ba", "4a", 0, 0.1601, 0], ["V", "4a", 0, 0.4803, 0.2563], ["Te", "4a", 0, 0.328, 0.5288], ["Te", "8b", 0.248, 0.0885, 0.4897]], "relaxed_in": "r²SCAN+rVV10", "starting_structure": "a guess, made by putting other elements into another crystal's structure, and relaxing or resizing it with learned potentials"}, "values": {"filled_shells": {"Ba 5p": {"electrons_per_atom": 6.0, "centre_eV": -13.97, "lower_mark_eV": -14.1, "upper_mark_eV": -13.7}, "V 3d": {"electrons_per_atom": 3.9, "centre_eV": -1.75, "lower_mark_eV": -4.2, "upper_mark_eV": -0.4}, "Te 5s": {"electrons_per_atom": 1.9, "centre_eV": -10.97, "lower_mark_eV": -11.8, "upper_mark_eV": -8.8}, "Te 5p": {"electrons_per_atom": 4.7, "centre_eV": -2.6, "lower_mark_eV": -4.4, "upper_mark_eV": -0.7}}, "states_at_the_fermi_level_per_eV_per_atom": 0.3, "mean_states_per_eV_per_atom_in_ranges_from_the_fermi_level": {"−1.5 to 0 eV": 0.76, "−0.3 to 0 eV": 0.62, "0 to 0.3 eV": 0.42, "0 to 1.5 eV": 0.38}, "shares_at_the_fermi_level_percent": {"Te 5p": 58, "V 3d": 33, "Ba 5d": 5, "Te 5s": 1, "the rest": 2}, "states_at_the_fermi_level_per_eV_per_atom_of_its_element": {"Ba 5d": 0.075, "V 3d": 0.51, "Te 5s": 0.006, "Te 5p": 0.3}}, "ground_state": {"method": "r²SCAN+rVV10", "program": "our DFT code", "energy_above_hull_meV_per_atom": 125, "magnetic_order": "ferromagnetic"}, "notes_on_the_results": {"notes": ["Within 1.5 eV of the Fermi level the density of states, per eV and atom and averaged over about 0.1 eV, is highest (0.91) at −1.40 eV. Within 1.5 eV of the Fermi level it is lowest (0.17) at +1.15 eV."]}, "run_times": {"this_property": ["Our DFT code, r²SCAN+rVV10 single point with density of states, 2 runs (10 atoms, 6×6×6 k-mesh, 1,100-point k-mesh for the density of states, spin-polarised): 4.5 min each on 16 vCPUs (Intel Xeon).", "Of these, the runs added for the analysis of the shells (methods run: r²SCAN+rVV10) used 71 vCPU-minutes.", "Of these, the runs added for the analysis of the Fermi level (methods run: r²SCAN+rVV10) used 72 vCPU-minutes.", "A calculation may also rest on runs that weren't added for it."]}}